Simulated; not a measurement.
{"material": "amorphous Ge₁₃Si₅Te₇₂.₂Se₉.₈", "family": "chalcogenide glasses", "design": {"Ge": 13, "As": 0, "Sb": 0, "Si": 5, "Ga": 0, "chalcogens": {"Te": 88, "Se": 12}}, "nominal_atomic_percent": {"Ge": 13, "Si": 5, "Te": 72.16, "Se": 9.84}, "method": "One small cell of this glass, which a learned potential quenched from the melt. r²SCAN-D3 in the DFT code relaxed the atoms without spin, in a cell whose volume the potential had set, and HSE06 was run on the result. A gap lies between a cell's highest filled and lowest empty levels at Γ. The gap without tail states leaves about four orbitals per hundred atoms out of each band. The formation energy is from the elements' crystals, with no correction. The quench is many orders of magnitude faster than any real melt's, and the glass has no hydrogen or pores, so a deposited film may be denser or lighter. This composition may crystallise or unmix when it is really melted. In tests r²SCAN-D3 lowered the potential's resting cells by 20 to 75 meV/atom, so the potential's structures are approximate.", "check_against_measurements": "None of these values has been checked against measurements.", "atoms_in_the_cell": {"Ge": 10, "Se": 8, "Si": 4, "Te": 57}, "shows_crystalline_order": false, "formation_energy_ev_per_atom": 0.035, "r2scan_gap_ev": 0.56, "r2scan_gap_without_tail_states_ev": 0.959, "hse06_gap_ev": 0.831, "hse06_gap_without_tail_states_ev": 1.302, "relaxation": {"converged": true, "steps": 23, "energy_change_ev": -3.459, "largest_force_left_ev_per_angstrom": 0.053}, "structure_from_the_learned_potential": {"cubic_cell_side_angstrom": 14.127, "positions_angstrom": {"Ge": [[1.432, 9.438, 11.339], [1.728, 12.998, 1.075], [9.564, 9.879, 8.712], [7.001, 12.672, 0.885], [3.902, 5.884, 3.774], [5.784, 8.564, 2.658], [12.255, 2.355, 11.14], [10.098, 11.345, 13.112], [1.804, 1.616, 10.005], [1.691, 14.028, 7.166]], "Se": [[13.554, 12.77, 1.5], [2.928, 13.928, 2.911], [3.663, 10.193, 11.848], [2.951, 10.962, 0.937], [1.881, 2.248, 7.636], [14.025, 11.081, 12.177], [12.526, 0.169, 12.1], [2.119, 0.078, 13.189]], "Si": [[3.656, 11.766, 2.958], [13.278, 9.398, 13.535], [0.124, 1.184, 13.226], [2.011, 5.553, 5.292]], "Te": [[13.779, 7.058, 2.545], [13.54, 9.893, 1.891], [12.116, 2.296, 8.53], [6.999, 7.266, 8.276], [10.919, 8.782, 12.923], [2.914, 5.289, 7.642], [6.421, 4.808, 9.441], [10.246, 11.2, 1.733], [4.743, 3.531, 3.028], [9.663, 14.116, 9.096], [3.43, 5.788, 11.561], [13.56, 1.452, 1.521], [0.969, 8.861, 8.839], [0.725, 7.505, 12.937], [11.233, 8.301, 7.446], [9.116, 2.326, 4.4], [2.781, 10.62, 5.022], [6.415, 12.866, 10.68], [8.996, 4.577, 6.004], [1.205, 13.175, 9.554], [0.407, 7.494, 5.188], [11.253, 6.331, 9.423], [10.196, 3.532, 12.234], [0.47, 3.385, 11.933], [3.863, 4.009, 13.724], [5.56, 0.605, 0.183], [0.544, 4.143, 2.085], [13.245, 4.814, 8.254], [9.762, 7.442, 2.931], [7.647, 2.3, 0.745], [3.904, 12.732, 6.468], [4.773, 10.633, 9.586], [6.53, 4.778, 13.641], [11.221, 10.456, 4.893], [9.351, 12.401, 5.706], [5.895, 7.161, 4.871], [3.519, 7.518, 1.786], [5.414, 0.59, 8.723], [10.901, 11.772, 9.954], [7.023, 0.763, 5.326], [7.661, 10.776, 7.145], [7.807, 7.997, 1.051], [13.827, 13.773, 5.515], [8.344, 8.359, 10.475], [9.266, 13.774, 1.63], [5.514, 7.352, 12.526], [0.858, 3.375, 4.734], [6.163, 11.339, 3.136], [10.204, 4.83, 2.092], [3.535, 8.019, 8.294], [8.501, 3.31, 8.4], [5.064, 2.757, 5.661], [7.342, 10.931, 13.041], [4.318, 2.078, 10.773], [11.663, 5.268, 13.907], [8.454, 0.851, 11.447], [13.264, 11.328, 6.613]]}}, "structure_relaxed_by_dft": {"cubic_cell_side_angstrom": 14.127, "positions_angstrom": {"Ge": [[1.346, 9.157, 11.534], [1.529, 13.184, 1.301], [9.28, 9.807, 8.793], [7.126, 12.567, 0.668], [3.947, 5.928, 3.743], [5.924, 8.42, 2.486], [11.791, 1.947, 10.659], [10.065, 11.462, 12.832], [1.733, 1.615, 9.835], [1.727, 13.896, 7.186]], "Se": [[13.309, 13.409, 1.677], [3.138, 13.883, 2.964], [3.559, 9.948, 11.933], [2.194, 10.885, 1.32], [2.034, 2.134, 7.482], [13.977, 10.914, 12.216], [12.507, 0.068, 12.015], [1.977, 0.193, 13.385]], "Si": [[3.483, 11.623, 3.073], [12.923, 9.298, 13.45], [14.087, 1.261, 13.162], [2.165, 5.587, 5.402]], "Te": [[13.89, 7.188, 2.728], [12.728, 10.168, 1.739], [12.466, 2.894, 8.233], [6.904, 7.073, 8.141], [10.637, 8.777, 12.552], [3.229, 5.338, 7.63], [6.692, 4.478, 8.957], [10.028, 10.753, 1.831], [4.536, 3.503, 2.871], [9.779, 0.425, 9.395], [3.381, 5.737, 11.877], [13.185, 1.834, 1.314], [0.989, 8.484, 8.99], [0.45, 7.365, 13.246], [11.222, 8.371, 7.629], [9.585, 1.659, 4.618], [3.073, 10.486, 5.254], [6.357, 12.868, 10.428], [9.544, 4.144, 5.71], [0.643, 13.395, 9.505], [0.619, 7.591, 5.358], [11.88, 6.972, 9.969], [10.06, 3.523, 11.937], [0.373, 3.221, 11.601], [4.103, 3.836, 13.739], [5.827, 0.62, 13.952], [1.21, 4.777, 2.266], [13.78, 5.277, 8.755], [10.027, 7.108, 2.467], [7.431, 1.969, 1.585], [4.098, 12.669, 6.738], [3.888, 11.003, 9.536], [6.59, 5.4, 0.073], [11.285, 10.876, 4.954], [9.269, 12.446, 5.982], [6.232, 6.987, 4.627], [3.516, 7.657, 1.842], [5.472, 0.803, 8.654], [10.603, 11.813, 9.968], [6.919, 0.753, 5.164], [7.582, 10.505, 6.927], [7.989, 8.02, 0.751], [0.052, 13.315, 5.349], [7.756, 8.409, 10.45], [9.277, 13.777, 1.608], [5.442, 7.469, 12.665], [0.837, 3.529, 4.708], [6.053, 11.155, 2.892], [10.338, 4.458, 1.893], [3.709, 8.208, 8.429], [9.414, 3.88, 8.516], [5.564, 3.052, 5.5], [7.38, 10.937, 12.732], [4.117, 1.965, 10.784], [11.814, 4.813, 13.672], [8.052, 0.655, 11.697], [13.307, 11.088, 6.834]]}}, "run_times": ["a learned potential's quench at 0.5 K/ps in LAMMPS, 4 melts to a run, 4 runs (399 to 401 atoms): 4,698 to 5,566 s each on 4 vCPUs (AMD EPYC, Intel Xeon).", "a learned potential's quench of 6 small cells in LAMMPS (79 atoms): 200 s on 4 vCPUs (AMD EPYC).", "r²SCAN-D3 relaxation, 6 runs (79 to 82 atoms): 221 to 1,211 s each on 16 vCPUs (AMD EPYC, Intel Xeon).", "r²SCAN-D3 single point, 6 runs (79 to 82 atoms): 11 to 39 s each on 16 vCPUs (AMD EPYC, Intel Xeon).", "HSE06 single point, 6 runs (79 to 82 atoms): 28 to 129 s each on 16 vCPUs (AMD EPYC, Intel Xeon)."]}